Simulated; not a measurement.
{"material": "P2₁/m HfS₃(001) on P-31m Li₂ZrF₆(10-10)", "family": "junctions of semiconductors and insulators", "design": {"substrate": "Li2ZrF6", "film": "HfS3", "fit": 1}, "method": "One abrupt interface between two stoichiometric slabs in vacuum, at 0 K, with the film strained to the substrate. Indices are on the axes of each space group's standard setting. Each crystal was relaxed beforehand in r²SCAN+rVV10 in VASP. The learned potential PET-MAD ranked its faces and endings, and with D3 chose the arrangement, and but for magnetic metals and some other magnets set the film's thinning and inner displacements and each slab's far face, which DFT holds as they are. r²SCAN+rVV10 in our DFT code (PAW, 480 eV, dipole correction) relaxed up to 6 Å on each side of the interface, and the same atoms of each slab alone, for up to three pairs of endings. The values are those of the pair with the highest work of separation less the cost of its two cuts, which is the potential's less what the bare slabs gain in DFT. Band edges are those of the unstrained bulk crystals in HSE06, plus any spin–orbit shift from r²SCAN in VASP, lined up by the atoms' potentials in each slab's middle, and followed to the interface along any field there.", "check_against_measurements": {"summary": "The valence offsets were compared with published measurements on 103 pairs, whatever face was measured, and the conduction offsets on 40, many of them derived from measured gaps. They were 0.91 and 0.93 eV off (root mean square). Half of the valence offsets were within 0.38 eV, but 19 missed by over 1 eV, and the worst by 3.9 eV. Sorted afterwards, those with a face that is said to be made neutral by a partly filled plane, or with a warning of a field, did no better than predicting no change, and those with a gap of over 6 eV were about 1.2 eV off. The work and the dipole are unchecked. About a fifth of the library was added after this comparison: most of its magnets, ordered alloys and semimetals, every crystal of over 24 atoms, and those with Pr, Nd or a noble gas.", "properties": {"valence offset": {"bar": "missed, with a mean error in a change of 0.92 eV, against a bar of 0.35 and 1.76 for predicting no change", "least_change_taken_as_resolved": "0.95 eV"}, "conduction offset": {"bar": "missed, with a mean error in a change of 0.70 eV, against a bar of 0.35 and 1.42 for predicting no change", "least_change_taken_as_resolved": "0.95 eV"}}}, "warnings": ["Nothing tests how far the two crystals would react in time, or whether this interface could be grown. Other faces, endings or oxygen contents can give very different values."], "substrate": {"formula": "Li2ZrF6", "space_group": "P-31m", "lattice_lengths_A": [4.905, 4.905, 4.611], "face": "(10-10)", "cells_in_the_ending": 1, "outer_planes_before_relaxing": "LiF₂, ZrF₂ at 1.4 Å, LiF₂ at 2.8 Å", "on_the_relaxed_bare_face": "each element's outermost atom lies at a depth of 0.0 Å for F, 0.2 Å for Li and 1.4 Å for Zr", "hse06_gap_eV": 8.98, "r2scan_rvv10_gap_without_spin_orbit_coupling_eV": 7.45, "spin_orbit_coupling_included": true, "bare_ionisation_energy_eV": 10.41, "bare_electron_affinity_eV": 1.42}, "film": {"formula": "HfS3", "space_group": "P2_1/m", "lattice_lengths_A": [5.096, 3.591, 8.996], "face": "(001)", "cells_in_the_ending": 1, "outer_planes_before_relaxing": "S₂, Hf at 1.6 Å, S at 2.5 Å", "on_the_relaxed_bare_face": "each element's outermost atom lies at a depth of 0.0 Å for S and 1.6 Å for Hf", "note": "The lattice lengths are the unstrained crystal's, and the bare levels the strained film's.", "hse06_gap_eV": 1.94, "r2scan_rvv10_gap_without_spin_orbit_coupling_eV": 1.41, "spin_orbit_coupling_included": true, "bare_ionisation_energy_eV": 6.39, "bare_electron_affinity_eV": 4.45}, "fit": "4 cells of HfS₃(001) on 3 of Li₂ZrF₆(10-10), with [100] along [1-210], in 67.8 Å² and 231 atoms; the film is strained by −3.7% and −3.7% in the plane and +2.5% along its normal", "values": {"valence_offset_eV": 3.99, "conduction_offset_eV": -3.05, "work_of_separation_J_per_m2": 0.25, "shortest_distance_across_A": 2.87, "interface_dipole_eV": -0.03, "alignment": "straddling (type I), with the lower conduction edge in HfS₃ and the higher valence edge in HfS₃"}, "standard_errors": {}, "definitions": {"valence_offset_eV": "The film's valence edge less the substrate's.", "conduction_offset_eV": "The film's conduction edge less the substrate's.", "work_of_separation_J_per_m2": "The energy to part the interface into two relaxed slabs, with the film still strained.", "shortest_distance_across_A": "The shortest distance between an atom of the substrate and one of the film.", "interface_dipole_eV": "How far joining raises the film's levels against the substrate's, from where a common vacuum level puts them."}, "search": ["the learned potential PET-MAD, with D3's dispersion, relaxed 32 placings, and has a work of separation of 0.27 J/m² for this one", "Li₂ZrF₆ ends, before relaxing and in one cell of its face, in LiF₂, ZrF₂ at 1.4 Å, LiF₂ at 2.8 Å", "HfS₃ ends, before relaxing and in one cell of its face, in S₂, Hf at 1.6 Å, S at 2.5 Å"], "other_endings": [], "bonding": "shortest distance across 2.87 Å (S–Li, the film's atom first); contacts within 1.17 times their covalent radii and 0.7 Å of both atoms' shortest: none", "structure": {"cell_A": [[0.0, 4.905, 0.0], [-13.832, 0.0, 0.0], [0.0, 0.0, 60.48]], "symbols": "F F Li Zr F F Li F F F F Li Zr F F Li F F F F Li Zr F F Li F F F F Li Zr F F Li F F F F Li Zr F F Li F F F F Li Zr F F Li F F F F Li Zr F F Li F F F F Li Zr F F Li F F F F Li Zr F F Li F F F F Li Zr F F Li F F F F Li Zr F F Li F F F F Li Zr F F Li F F F F Li Zr F F Li F F F F Li Zr F F Li F F F F Li Zr F F Li F F S S Hf S S Hf S S S S Hf S S Hf S S S S Hf S S Hf S S S S Hf S S Hf S S S S Hf S S Hf S S S S Hf S S Hf S S S S Hf S S Hf S S S S Hf S S Hf S S S S Hf S S Hf S S S S Hf S S Hf S S S S Hf S S Hf S S S S Hf S S Hf S S", "substrate_atoms": 135, "positions_from_the_learned_potential_A": [[-8.0, 0.96, 6.74], [-5.84, 3.94, 6.74], [-9.22, 2.46, 6.91], [-6.92, 0.0, 8.14], [-5.68, 1.6, 8.16], [-8.15, 3.3, 8.17], [-9.22, 2.46, 9.63], [-5.74, 4.09, 9.58], [-8.1, 0.81, 9.58], [-8.1, 3.27, 11.02], [-5.73, 1.64, 11.02], [-9.22, 4.91, 11.02], [-6.92, 2.45, 12.45], [-5.73, 4.09, 12.45], [-8.11, 0.82, 12.45], [-9.22, 0.0, 13.86], [-5.73, 1.63, 13.87], [-8.11, 3.27, 13.87], [-8.11, 0.82, 15.28], [-5.73, 4.09, 15.28], [-9.22, 2.45, 15.28], [-6.92, 4.91, 16.7], [-5.73, 1.64, 16.7], [-8.11, 3.27, 16.7], [-9.22, 2.45, 18.11], [-5.73, 4.09, 18.11], [-8.11, 0.82, 18.11], [-8.11, 3.27, 19.53], [-5.73, 1.63, 19.53], [-9.22, 4.91, 19.53], [-6.92, 2.45, 20.94], [-5.73, 4.09, 20.94], [-8.11, 0.82, 20.94], [-9.22, 4.9, 22.37], [-5.73, 1.64, 22.37], [-8.1, 3.26, 22.37], [-8.09, 0.8, 23.82], [-5.73, 4.09, 23.82], [-9.22, 2.45, 23.76], [-6.91, 4.9, 25.26], [-5.68, 1.6, 25.26], [-8.13, 3.29, 25.23], [-9.22, 2.44, 26.49], [-5.83, 3.97, 26.68], [-8.03, 0.94, 26.64], [-3.39, 0.96, 6.74], [-1.23, 3.94, 6.74], [-4.61, 2.46, 6.91], [-2.31, 0.0, 8.14], [-1.07, 1.6, 8.16], [-3.54, 3.3, 8.17], [-4.61, 2.46, 9.63], [-1.13, 4.09, 9.58], [-3.49, 0.81, 9.58], [-3.49, 3.27, 11.02], [-1.12, 1.64, 11.02], [-4.61, 4.91, 11.02], [-2.31, 2.45, 12.45], [-1.11, 4.09, 12.45], [-3.5, 0.82, 12.45], [-4.61, 0.0, 13.86], [-1.11, 1.63, 13.87], [-3.5, 3.27, 13.87], [-3.5, 0.82, 15.28], [-1.11, 4.09, 15.28], [-4.61, 2.45, 15.28], [-2.31, 4.91, 16.7], [-1.11, 1.64, 16.7], [-3.5, 3.27, 16.7], [-4.61, 2.45, 18.11], [-1.11, 4.09, 18.11], [-3.5, 0.82, 18.11], [-3.5, 3.27, 19.53], [-1.11, 1.63, 19.53], [-4.61, 4.91, 19.53], [-2.31, 2.45, 20.94], [-1.11, 4.09, 20.94], [-3.5, 0.82, 20.94], [-4.61, 4.91, 22.37], [-1.12, 1.64, 22.37], [-3.49, 3.26, 22.37], [-3.49, 0.81, 23.8], [-1.12, 4.08, 23.8], [-4.62, 2.45, 23.77], [-2.31, 4.9, 25.23], [-1.05, 1.58, 25.24], [-3.55, 3.3, 25.23], [-4.59, 2.46, 26.53], [-1.26, 3.94, 26.65], [-3.38, 0.95, 26.63], [-12.61, 0.96, 6.74], [-10.45, 3.94, 6.74], [-0.0, 2.46, 6.91], [-11.53, 0.0, 8.14], [-10.29, 1.6, 8.16], [-12.76, 3.3, 8.17], [-0.0, 2.46, 9.63], [-10.35, 4.09, 9.58], [-12.71, 0.81, 9.58], [-12.71, 3.27, 11.02], [-10.34, 1.64, 11.02], [-0.0, 4.91, 11.02], [-11.53, 2.45, 12.45], [-10.34, 4.09, 12.45], [-12.72, 0.82, 12.45], [0.0, 0.0, 13.86], [-10.34, 1.63, 13.87], [-12.72, 3.27, 13.87], [-12.72, 0.82, 15.28], [-10.34, 4.09, 15.28], [0.0, 2.45, 15.28], [-11.53, 4.91, 16.7], [-10.34, 1.64, 16.7], [-12.72, 3.27, 16.7], [0.0, 2.45, 18.11], [-10.34, 4.09, 18.11], [-12.72, 0.82, 18.11], [-12.72, 3.27, 19.53], [-10.34, 1.63, 19.53], [0.0, 4.91, 19.53], [-11.53, 2.45, 20.94], [-10.34, 4.09, 20.94], [-12.72, 0.82, 20.94], [-0.0, 4.9, 22.37], [-10.34, 1.64, 22.37], [-12.71, 3.26, 22.37], [-12.71, 0.81, 23.81], [-10.35, 4.09, 23.8], [-13.83, 2.45, 23.77], [-11.53, 4.9, 25.23], [-10.3, 1.6, 25.21], [-12.77, 3.3, 25.25], [-0.0, 2.43, 26.53], [-10.41, 3.95, 26.6], [-12.58, 0.93, 26.67], [-5.52, 2.78, 53.74], [-5.52, 4.85, 53.73], [-7.25, 3.81, 52.14], [-7.25, 1.36, 51.2], [-5.52, 3.81, 50.25], [-5.52, 1.36, 49.32], [-7.25, 0.32, 47.73], [-7.25, 2.39, 47.71], [-5.52, 3.92, 44.61], [-5.52, 1.09, 44.6], [-7.25, 0.04, 43.01], [-7.25, 2.5, 42.07], [-5.52, 0.04, 41.11], [-5.52, 2.49, 40.17], [-7.25, 1.45, 38.59], [-7.25, 3.52, 38.57], [-5.52, 0.15, 35.46], [-5.52, 2.22, 35.45], [-7.25, 1.18, 33.86], [-7.25, 3.63, 32.94], [-5.52, 1.18, 31.98], [-5.53, 3.64, 31.04], [-7.25, 2.63, 29.41], [-7.25, 4.71, 29.52], [-8.98, 2.78, 53.74], [-8.98, 4.85, 53.73], [-10.71, 3.81, 52.14], [-10.71, 1.36, 51.2], [-8.98, 3.81, 50.25], [-8.98, 1.36, 49.32], [-10.71, 0.32, 47.73], [-10.71, 2.39, 47.71], [-8.98, 3.92, 44.61], [-8.98, 1.09, 44.6], [-10.71, 0.04, 43.01], [-10.71, 2.5, 42.07], [-8.98, 0.04, 41.11], [-8.98, 2.49, 40.17], [-10.71, 1.45, 38.59], [-10.71, 3.52, 38.57], [-8.98, 0.15, 35.46], [-8.98, 2.22, 35.45], [-10.71, 1.18, 33.86], [-10.71, 3.63, 32.94], [-8.98, 1.18, 31.98], [-8.98, 3.64, 31.05], [-10.69, 2.63, 29.42], [-10.72, 4.7, 29.52], [-12.44, 2.78, 53.74], [-12.44, 4.85, 53.73], [-0.34, 3.81, 52.14], [-0.33, 1.36, 51.2], [-12.44, 3.81, 50.25], [-12.44, 1.36, 49.32], [-0.33, 0.32, 47.73], [-0.33, 2.39, 47.71], [-12.44, 3.92, 44.61], [-12.44, 1.09, 44.6], [-0.33, 0.04, 43.01], [-0.33, 2.5, 42.07], [-12.44, 0.04, 41.11], [-12.44, 2.49, 40.17], [-0.33, 1.45, 38.59], [-0.33, 3.52, 38.57], [-12.44, 0.15, 35.46], [-12.44, 2.22, 35.45], [-0.33, 1.18, 33.86], [-0.34, 3.63, 32.93], [-12.44, 1.18, 31.98], [-12.44, 3.63, 31.05], [-0.31, 2.65, 29.37], [-0.34, 4.72, 29.53], [-2.06, 2.78, 53.74], [-2.07, 4.85, 53.73], [-3.79, 3.81, 52.14], [-3.79, 1.36, 51.2], [-2.06, 3.81, 50.25], [-2.06, 1.36, 49.32], [-3.79, 0.32, 47.73], [-3.79, 2.39, 47.71], [-2.06, 3.92, 44.61], [-2.06, 1.09, 44.6], [-3.79, 0.04, 43.01], [-3.79, 2.5, 42.07], [-2.06, 0.04, 41.11], [-2.06, 2.49, 40.17], [-3.79, 1.45, 38.59], [-3.79, 3.52, 38.57], [-2.06, 0.15, 35.46], [-2.06, 2.22, 35.45], [-3.79, 1.18, 33.86], [-3.79, 3.63, 32.93], [-2.06, 1.18, 31.97], [-2.07, 3.63, 31.03], [-3.8, 2.68, 29.34], [-3.8, 4.75, 29.55]], "relaxed_positions_A": [[-8.0, 0.96, 6.74], [-5.84, 3.94, 6.74], [-9.22, 2.46, 6.91], [-6.92, 0.0, 8.14], [-5.68, 1.6, 8.16], [-8.15, 3.3, 8.17], [-9.22, 2.46, 9.63], [-5.74, 4.09, 9.58], [-8.1, 0.81, 9.58], [-8.1, 3.27, 11.02], [-5.73, 1.64, 11.02], [-9.22, 4.91, 11.02], [-6.92, 2.45, 12.45], [-5.73, 4.09, 12.45], [-8.11, 0.82, 12.45], [-9.22, 0.0, 13.86], [-5.73, 1.63, 13.87], [-8.11, 3.27, 13.87], [-8.11, 0.82, 15.28], [-5.73, 4.09, 15.28], [-9.22, 2.45, 15.28], [-6.92, 4.91, 16.7], [-5.73, 1.64, 16.7], [-8.11, 3.27, 16.7], [-9.22, 2.45, 18.11], [-5.73, 4.09, 18.11], [-8.11, 0.82, 18.11], [-8.11, 3.27, 19.53], [-5.73, 1.63, 19.53], [-9.22, 4.91, 19.53], [-6.92, 2.45, 20.94], [-5.73, 4.09, 20.94], [-8.11, 0.82, 20.94], [-9.22, 4.9, 22.38], [-5.73, 1.64, 22.37], [-8.1, 3.26, 22.37], [-8.09, 0.8, 23.81], [-5.74, 4.09, 23.81], [-9.22, 2.45, 23.76], [-6.91, 4.89, 25.25], [-5.69, 1.6, 25.25], [-8.13, 3.28, 25.23], [-9.22, 2.43, 26.49], [-5.82, 3.97, 26.66], [-8.04, 0.91, 26.63], [-3.39, 0.96, 6.74], [-1.23, 3.94, 6.74], [-4.61, 2.46, 6.91], [-2.31, 0.0, 8.14], [-1.07, 1.6, 8.16], [-3.54, 3.3, 8.17], [-4.61, 2.46, 9.63], [-1.13, 4.09, 9.58], [-3.49, 0.81, 9.58], [-3.49, 3.27, 11.02], [-1.12, 1.64, 11.02], [-4.61, 4.91, 11.02], [-2.31, 2.45, 12.45], [-1.11, 4.09, 12.45], [-3.5, 0.82, 12.45], [-4.61, 0.0, 13.86], [-1.11, 1.63, 13.87], [-3.5, 3.27, 13.87], [-3.5, 0.82, 15.28], [-1.11, 4.09, 15.28], [-4.61, 2.45, 15.28], [-2.31, 4.91, 16.7], [-1.11, 1.64, 16.7], [-3.5, 3.27, 16.7], [-4.61, 2.45, 18.11], [-1.11, 4.09, 18.11], [-3.5, 0.82, 18.11], [-3.5, 3.27, 19.53], [-1.11, 1.63, 19.53], [-4.61, 4.91, 19.53], [-2.31, 2.45, 20.94], [-1.11, 4.09, 20.94], [-3.5, 0.82, 20.94], [-4.61, 4.9, 22.38], [-1.12, 1.64, 22.37], [-3.49, 3.26, 22.37], [-3.49, 0.81, 23.79], [-1.12, 4.08, 23.79], [-4.62, 2.45, 23.77], [-2.31, 4.89, 25.23], [-1.06, 1.58, 25.23], [-3.55, 3.29, 25.22], [-4.6, 2.45, 26.52], [-1.24, 3.94, 26.63], [-3.39, 0.94, 26.62], [-12.61, 0.96, 6.74], [-10.45, 3.94, 6.74], [-0.0, 2.46, 6.91], [-11.53, 0.0, 8.14], [-10.29, 1.6, 8.16], [-12.76, 3.3, 8.17], [-0.0, 2.46, 9.63], [-10.35, 4.09, 9.58], [-12.71, 0.81, 9.58], [-12.71, 3.27, 11.02], [-10.34, 1.64, 11.02], [-0.0, 4.91, 11.02], [-11.53, 2.45, 12.45], [-10.34, 4.09, 12.45], [-12.72, 0.82, 12.45], [0.0, 0.0, 13.86], [-10.34, 1.63, 13.87], [-12.72, 3.27, 13.87], [-12.72, 0.82, 15.28], [-10.34, 4.09, 15.28], [0.0, 2.45, 15.28], [-11.53, 4.91, 16.7], [-10.34, 1.64, 16.7], [-12.72, 3.27, 16.7], [0.0, 2.45, 18.11], [-10.34, 4.09, 18.11], [-12.72, 0.82, 18.11], [-12.72, 3.27, 19.53], [-10.34, 1.63, 19.53], [0.0, 4.91, 19.53], [-11.53, 2.45, 20.94], [-10.34, 4.09, 20.94], [-12.72, 0.82, 20.94], [-0.0, 4.9, 22.37], [-10.34, 1.64, 22.36], [-12.71, 3.26, 22.37], [-12.71, 0.81, 23.8], [-10.35, 4.09, 23.8], [-13.83, 2.45, 23.77], [-11.53, 4.9, 25.24], [-10.3, 1.6, 25.21], [-12.76, 3.3, 25.25], [-0.01, 2.42, 26.53], [-10.4, 3.95, 26.59], [-12.59, 0.92, 26.66], [-5.52, 2.79, 53.76], [-5.53, 4.87, 53.75], [-7.25, 3.83, 52.16], [-7.25, 1.37, 51.23], [-5.52, 3.83, 50.27], [-5.52, 1.37, 49.34], [-7.25, 0.33, 47.75], [-7.25, 2.4, 47.74], [-5.52, 3.93, 44.63], [-5.52, 1.1, 44.62], [-7.25, 0.06, 43.03], [-7.25, 2.51, 42.09], [-5.52, 0.06, 41.13], [-5.52, 2.51, 40.19], [-7.25, 1.47, 38.61], [-7.25, 3.54, 38.59], [-5.52, 0.16, 35.49], [-5.52, 2.24, 35.47], [-7.25, 1.19, 33.89], [-7.25, 3.65, 32.94], [-5.52, 1.2, 31.99], [-5.53, 3.65, 31.03], [-7.26, 2.66, 29.37], [-7.25, 4.74, 29.52], [-8.98, 2.79, 53.76], [-8.98, 4.87, 53.75], [-10.71, 3.83, 52.16], [-10.71, 1.37, 51.23], [-8.98, 3.83, 50.27], [-8.98, 1.37, 49.34], [-10.71, 0.33, 47.75], [-10.71, 2.4, 47.74], [-8.98, 3.93, 44.63], [-8.98, 1.1, 44.62], [-10.71, 0.06, 43.03], [-10.71, 2.51, 42.09], [-8.98, 0.06, 41.13], [-8.98, 2.51, 40.19], [-10.71, 1.47, 38.61], [-10.71, 3.54, 38.59], [-8.98, 0.16, 35.49], [-8.98, 2.24, 35.47], [-10.71, 1.19, 33.89], [-10.71, 3.64, 32.94], [-8.98, 1.19, 31.99], [-8.98, 3.65, 31.04], [-10.7, 2.64, 29.4], [-10.71, 4.73, 29.51], [-12.44, 2.79, 53.76], [-12.44, 4.87, 53.75], [-0.34, 3.83, 52.16], [-0.34, 1.37, 51.23], [-12.44, 3.83, 50.27], [-12.44, 1.37, 49.34], [-0.34, 0.33, 47.75], [-0.34, 2.4, 47.74], [-12.44, 3.93, 44.63], [-12.44, 1.1, 44.62], [-0.34, 0.06, 43.03], [-0.34, 2.51, 42.09], [-12.44, 0.06, 41.13], [-12.44, 2.51, 40.19], [-0.34, 1.47, 38.61], [-0.34, 3.54, 38.59], [-12.44, 0.16, 35.49], [-12.44, 2.24, 35.47], [-0.34, 1.19, 33.89], [-0.34, 3.64, 32.94], [-12.44, 1.19, 31.99], [-12.43, 3.64, 31.04], [-0.32, 2.66, 29.37], [-0.34, 4.74, 29.52], [-2.06, 2.79, 53.76], [-2.07, 4.87, 53.75], [-3.8, 3.83, 52.16], [-3.79, 1.37, 51.23], [-2.07, 3.83, 50.27], [-2.06, 1.37, 49.34], [-3.79, 0.33, 47.75], [-3.79, 2.4, 47.74], [-2.07, 3.93, 44.63], [-2.06, 1.1, 44.62], [-3.79, 0.06, 43.03], [-3.79, 2.51, 42.09], [-2.07, 0.06, 41.13], [-2.06, 2.51, 40.19], [-3.79, 1.47, 38.61], [-3.79, 3.54, 38.59], [-2.07, 0.16, 35.49], [-2.06, 2.24, 35.47], [-3.79, 1.19, 33.89], [-3.79, 3.64, 32.93], [-2.06, 1.19, 31.98], [-2.07, 3.64, 31.03], [-3.8, 2.69, 29.33], [-3.8, 4.77, 29.55]], "largest_force_eV_per_A": 0.04}, "notes_on_the_results": {"warnings": ["In the slab of HfS₃, the elements' potentials have shifted from the bulk's by amounts that differ by 0.29 eV, and their mean places its edges."]}, "run_times": ["structure search with the learned potential PET-MAD and D3 (231 atoms): 434 s on 16 vCPUs (AMD EPYC).", "r²SCAN+rVV10 potentials and edges of a bulk crystal in our DFT code, 2 runs (8 to 9 atoms): 6 to 7 s each on 16 vCPUs (AMD EPYC, Intel Xeon).", "HSE06 band edges of a bulk crystal in our DFT code, 2 runs (8 to 9 atoms): 6 to 13 s each on 16 vCPUs (AMD EPYC, Intel Xeon).", "r²SCAN+rVV10 relaxation of a slab in our DFT code, 3 runs (96 to 231 atoms): 143 to 2,250 s each on 16 vCPUs (Intel Xeon).", "r²SCAN+rVV10 single point of a slab in our DFT code, 3 runs (96 to 231 atoms): 62 to 271 s each on 16 vCPUs (Intel Xeon)."]}